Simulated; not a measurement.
{"material": "Ia-3 Dy₂O₃(110) on P2/c Lu₂WO₆(001)", "family": "junctions of semiconductors and insulators", "design": {"substrate": "Lu2WO6", "film": "Dy2O3", "fit": 1}, "method": "One abrupt interface between two stoichiometric slabs in vacuum, at 0 K, with the film strained to the substrate. Indices are on the axes of each space group's standard setting. Each crystal was relaxed beforehand in r²SCAN+rVV10 in VASP. The learned potential PET-MAD ranked its faces and endings, and with D3 chose the arrangement, and but for magnetic metals and some other magnets set the film's thinning and inner displacements and each slab's far face, which DFT holds as they are. r²SCAN+rVV10 in our DFT code (PAW, 480 eV, dipole correction) relaxed up to 6 Å on each side of the interface, and the same atoms of each slab alone, for up to three pairs of endings. The values are those of the pair with the highest work of separation less the cost of its two cuts, which is the potential's less what the bare slabs gain in DFT. Band edges are those of the unstrained bulk crystals in HSE06, plus any spin–orbit shift from r²SCAN in VASP, lined up by the atoms' potentials in each slab's middle, and followed to the interface along any field there.", "check_against_measurements": {"summary": "The valence offsets were compared with published measurements on 103 pairs, whatever face was measured, and the conduction offsets on 40, many of them derived from measured gaps. They were 0.91 and 0.93 eV off (root mean square). Half of the valence offsets were within 0.38 eV, but 19 missed by over 1 eV, and the worst by 3.9 eV. Sorted afterwards, those with a face that is said to be made neutral by a partly filled plane, or with a warning of a field, did no better than predicting no change, and those with a gap of over 6 eV were about 1.2 eV off. The work and the dipole are unchecked. About a fifth of the library was added after this comparison: most of its magnets, ordered alloys and semimetals, every crystal of over 24 atoms, and those with Pr, Nd or a noble gas.", "properties": {"valence offset": {"bar": "missed, with a mean error in a change of 0.92 eV, against a bar of 0.35 and 1.76 for predicting no change", "least_change_taken_as_resolved": "0.95 eV"}, "conduction offset": {"bar": "missed, with a mean error in a change of 0.70 eV, against a bar of 0.35 and 1.42 for predicting no change", "least_change_taken_as_resolved": "0.95 eV"}}}, "known_limit": "Where our DFT code holds a lanthanide's 4f shell in the core, it uses pslibrary's PAW files with an added f projector. That projector was set by agreement with VASP, so a repeat in VASP isn't wholly independent.", "warnings": ["The 4f electrons of Dy and Lu are held in the core, as for a trivalent atom, by pslibrary's PAW files with an added f projector that was set by agreement with VASP.", "Only those faces of Lu₂WO₆ that have small cells were tried, so it may have one of lower energy.", "Only those faces of Dy₂O₃ that have small cells were tried, so it may have one of lower energy.", "Nothing tests how far the two crystals would react in time, or whether this interface could be grown. Other faces, endings or oxygen contents can give very different values."], "substrate": {"formula": "Lu2WO6", "space_group": "P2/c", "lattice_lengths_A": [7.454, 5.209, 11.105], "face": "(001)", "cells_in_the_ending": 1, "outer_planes_before_relaxing": "LuO₂, WO₂ at 0.6 Å, Lu₂O₂ at 2.0 Å, O₂ at 2.4 Å", "on_the_relaxed_bare_face": "each element's outermost atom lies at a depth of 0.0 Å for O, 0.3 Å for Lu and 0.7 Å for W", "hse06_gap_eV": 4.74, "r2scan_rvv10_gap_without_spin_orbit_coupling_eV": 3.73, "spin_orbit_coupling_included": true, "bare_ionisation_energy_eV": 7.8, "bare_electron_affinity_eV": 3.06}, "film": {"formula": "Dy2O3", "space_group": "Ia-3", "lattice_lengths_A": [10.57, 10.57, 10.57], "face": "(110)", "cells_in_the_ending": 1, "outer_planes_before_relaxing": "DyO₃, Dy₃O₂ at 0.4 Å, O at 0.6 Å, Dy₃O₃ at 2.1 Å", "on_the_relaxed_bare_face": "each element's outermost atom lies at a depth of 0.0 Å for O and 0.2 Å for Dy", "note": "The lattice lengths are the unstrained crystal's, and the bare levels the strained film's.", "hse06_gap_eV": 5.49, "r2scan_rvv10_gap_without_spin_orbit_coupling_eV": 4.43, "spin_orbit_coupling_included": true, "bare_ionisation_energy_eV": 6.03, "bare_electron_affinity_eV": 0.54}, "fit": "1 cell of Dy₂O₃(110) on 2 of Lu₂WO₆(001), with [1-11] along [1-10], in 77.7 Å² and 244 atoms; the film is strained by −0.3% and −1.4% in the plane and +0.9% along its normal", "values": {"valence_offset_eV": 0.16, "conduction_offset_eV": 0.91, "work_of_separation_J_per_m2": 2.83, "shortest_distance_across_A": 1.9, "interface_dipole_eV": -1.6, "alignment": "staggered (type II), with the lower conduction edge in Lu₂WO₆ and the higher valence edge in Dy₂O₃"}, "standard_errors": {}, "definitions": {"valence_offset_eV": "The film's valence edge less the substrate's.", "conduction_offset_eV": "The film's conduction edge less the substrate's.", "work_of_separation_J_per_m2": "The energy to part the interface into two relaxed slabs, with the film still strained.", "shortest_distance_across_A": "The shortest distance between an atom of the substrate and one of the film.", "interface_dipole_eV": "How far joining raises the film's levels against the substrate's, from where a common vacuum level puts them."}, "search": ["the learned potential PET-MAD, with D3's dispersion, relaxed 128 placings of 4 pairs of endings, and has a work of separation of 2.76 J/m² for this one", "Lu₂WO₆ ends, before relaxing and in one cell of its face, in LuO₂, WO₂ at 0.6 Å, Lu₂O₂ at 2.0 Å, O₂ at 2.4 Å", "Dy₂O₃ ends, before relaxing and in one cell of its face, in DyO₃, Dy₃O₂ at 0.4 Å, O at 0.6 Å, Dy₃O₃ at 2.1 Å", "the potential has no spin, and was given Y in place of Dy"], "other_endings": ["in the same DFT with Dy₂O₃ ending in Dy₃O₃, DyO₃ at 0.4 Å, DyO₃ at 1.9 Å, Dy₃O₂ at 2.2 Å, which ranks 0.11 J/m² behind: valence offset +0.07 eV, conduction offset +0.82 eV, dipole −1.91 eV and work of separation 2.71 J/m², with a bare ionisation energy of 5.83 eV for Dy₂O₃ and O–W nearest across (its joined cell's furthest atom, of O, moved 0.82 Å)", "in the same DFT with Lu₂WO₆ ending in O, LuO at 1.3 Å, WO₂ at 1.7 Å, Lu₂O₂ at 3.1 Å (the cut goes through a plane of LuO₂, and leaves it partly filled, with O), which ranks 0.22 J/m² behind: valence offset +0.71 eV, conduction offset +1.46 eV, dipole −1.04 eV and work of separation 2.53 J/m², with a bare ionisation energy of 7.79 eV for Lu₂WO₆ and O–W nearest across (its joined cell's furthest atom, of O, moved 3.04 Å; less sure, for a rearranged joined cell, a rearranged bare slab and the start of a reaction or of mixing)"], "bonding": "shortest distance across 1.90 Å (O–W, the film's atom first); contacts within 1.17 times their covalent radii and 0.7 Å of both atoms' shortest: O–W 2.6 per nm² at 1.90–1.94 Å, Dy–O 10.3 per nm² at 2.08–2.54 Å, O–Lu 3.9 per nm² at 2.12–2.61 Å", "structure": {"cell_A": [[5.209, 7.454, 0.0], [-5.209, 7.454, 0.0], [0.0, 0.0, 53.76]], "symbols": "O O Lu O W O O O Lu Lu O O W O O Lu O O O O Lu O W O O O Lu Lu O O W O O Lu O O O O Lu O W O O O Lu Lu O O W O O Lu O O O O Lu O W O O O Lu Lu O O W O O Lu O O O O Lu O W O O O Lu Lu O O W O O Lu O O O O Lu O W O O O Lu Lu O O W O O Lu O O O O Lu O W O O O Lu Lu O O W O O Lu O O O O Lu O W O O O Lu Lu O O W O O Lu O O Dy O O O Dy Dy O O O Dy O Dy O O Dy Dy O O Dy O Dy O O O Dy Dy O O O Dy O Dy O O Dy Dy O O Dy O Dy O O O Dy Dy O O O Dy O Dy O O Dy Dy O O Dy O Dy O O O Dy Dy O O O Dy O Dy O O Dy Dy O O Dy O Dy O O O Dy Dy O O O Dy O Dy O O Dy Dy O O Dy O", "substrate_atoms": 144, "positions_from_the_learned_potential_A": [[-1.51, 10.61, 7.56], [-0.17, 14.21, 7.45], [1.86, 3.94, 7.69], [2.34, 6.14, 7.72], [-3.96, 7.64, 8.09], [1.17, 1.78, 7.31], [0.28, 4.49, 9.22], [-2.47, 8.16, 9.33], [-1.01, 9.93, 9.44], [3.92, 6.09, 9.35], [2.71, 4.09, 9.75], [0.21, 0.38, 9.68], [1.25, 4.48, 10.99], [0.75, 2.71, 10.96], [2.4, 6.12, 11.05], [-3.53, 8.17, 11.35], [-0.18, 13.05, 11.39], [-1.83, 9.51, 11.66], [1.82, 4.29, 12.76], [0.17, 0.74, 12.94], [3.57, 5.61, 13.05], [-2.41, 7.63, 13.31], [-1.28, 9.29, 13.41], [-0.73, 11.05, 13.41], [-0.19, 13.42, 14.62], [-2.7, 9.7, 14.67], [0.96, 3.88, 14.88], [-3.97, 7.6, 14.88], [2.5, 5.51, 15.1], [-0.19, 9.24, 15.14], [3.93, 5.92, 16.35], [-0.73, 11.61, 16.35], [-2.41, 7.58, 16.45], [-1.64, 9.6, 16.72], [0.17, 7.02, 16.82], [1.82, 3.47, 17.01], [3.39, 5.72, 18.12], [-0.17, 9.62, 18.31], [1.64, 7.04, 18.41], [-2.8, 9.06, 18.68], [1.28, 3.27, 18.78], [0.73, 5.03, 18.78], [0.19, 7.4, 19.99], [-2.5, 11.13, 20.03], [-0.96, 12.76, 20.25], [-1.24, 9.04, 20.25], [2.7, 6.94, 20.46], [0.19, 3.22, 20.51], [1.28, 7.35, 21.72], [0.73, 5.59, 21.72], [-2.8, 9.01, 21.82], [1.64, 3.58, 22.09], [-0.17, 8.45, 22.19], [3.39, 4.9, 22.37], [1.82, 7.18, 23.49], [0.1, 3.56, 23.7], [-1.57, 8.53, 23.83], [-2.47, 10.48, 24.04], [-1.3, 12.17, 24.12], [4.48, 6.45, 24.1], [-0.22, 8.77, 25.58], [2.5, 5.08, 25.28], [0.97, 6.68, 25.72], [1.17, 3.02, 25.63], [-2.68, 8.54, 25.88], [-0.16, 12.19, 25.87], [-1.47, 8.77, 27.29], [4.5, 7.2, 27.55], [-2.67, 10.55, 27.41], [-1.48, 12.39, 27.52], [-0.26, 2.56, 27.58], [1.98, 6.04, 27.59], [-1.51, 3.15, 7.56], [-0.17, 6.75, 7.45], [1.86, 11.4, 7.69], [-2.87, 6.14, 7.72], [1.25, 7.64, 8.09], [1.17, 9.24, 7.31], [0.28, 11.94, 9.22], [2.74, 8.16, 9.33], [-1.01, 2.48, 9.44], [-1.29, 6.09, 9.35], [-2.5, 4.09, 9.75], [0.21, 7.83, 9.68], [1.25, 11.94, 10.99], [0.75, 10.17, 10.96], [-2.81, 6.12, 11.05], [1.68, 8.17, 11.35], [-0.18, 5.59, 11.39], [3.38, 9.51, 11.66], [1.82, 11.74, 12.76], [0.17, 8.19, 12.94], [-1.64, 5.61, 13.05], [2.8, 7.63, 13.31], [-1.28, 1.84, 13.41], [-0.73, 3.6, 13.41], [-0.19, 5.97, 14.62], [2.5, 9.7, 14.67], [0.96, 11.33, 14.88], [1.24, 7.6, 14.88], [-2.7, 5.51, 15.1], [-0.19, 1.79, 15.14], [-1.28, 5.92, 16.35], [-0.73, 4.16, 16.35], [2.8, 7.58, 16.45], [3.57, 9.6, 16.72], [0.17, 14.47, 16.82], [1.82, 10.92, 17.01], [-1.82, 5.72, 18.12], [-0.17, 2.17, 18.31], [-3.57, 7.04, 18.41], [2.41, 9.06, 18.68], [1.28, 10.72, 18.78], [0.73, 12.48, 18.78], [-5.02, 7.4, 19.99], [-2.5, 3.68, 20.03], [-0.96, 5.31, 20.25], [3.97, 9.04, 20.25], [-2.5, 6.94, 20.46], [0.19, 10.67, 20.51], [-3.93, 7.35, 21.72], [0.73, 13.04, 21.72], [2.41, 9.01, 21.82], [1.64, 11.03, 22.09], [-0.17, 0.99, 22.19], [-1.82, 4.9, 22.37], [-3.35, 7.19, 23.49], [0.08, 10.96, 23.69], [3.6, 8.5, 23.81], [2.75, 10.46, 24.05], [-1.29, 4.74, 24.14], [-0.71, 6.47, 24.15], [-0.21, 1.31, 25.46], [-2.72, 5.08, 25.3], [-4.25, 6.82, 25.58], [1.2, 10.48, 25.61], [2.48, 8.39, 25.94], [-0.2, 4.73, 25.9], [3.63, 8.8, 27.34], [-0.53, 7.17, 27.61], [2.5, 10.57, 27.32], [-1.7, 5.06, 27.5], [-0.2, 9.99, 27.8], [-3.24, 6.51, 27.38], [-1.45, 11.98, 46.42], [2.97, 10.63, 46.44], [-2.98, 6.71, 46.45], [-0.18, 10.2, 46.38], [-1.71, 8.56, 46.22], [3.52, 8.59, 46.19], [-0.22, 7.04, 46.06], [-2.95, 10.54, 46.13], [2.85, 6.52, 46.25], [-1.43, 5.17, 46.03], [-0.1, 1.07, 44.79], [1.25, 10.66, 44.81], [-0.27, 12.45, 44.68], [0.22, 4.69, 44.51], [1.26, 6.67, 44.54], [-3.97, 6.72, 44.49], [2.29, 8.71, 44.41], [-2.49, 8.43, 44.18], [1.25, 2.78, 44.2], [-2.61, 4.96, 44.16], [3.86, 8.33, 42.78], [-0.19, 6.94, 42.72], [0.29, 10.35, 42.74], [2.62, 6.4, 42.65], [-0.99, 12.3, 42.55], [-1.01, 4.86, 42.56], [-2.59, 10.76, 42.47], [0.25, 14.26, 42.41], [-0.22, 2.75, 42.39], [-1.32, 8.81, 42.32], [-2.6, 4.77, 40.99], [1.27, 6.94, 40.92], [2.76, 8.73, 40.9], [-2.92, 8.42, 40.76], [1.27, 10.44, 40.68], [1.27, 2.98, 40.68], [0.24, 5.0, 40.59], [-0.23, 12.14, 40.45], [-3.95, 6.48, 40.43], [-0.08, 8.65, 40.36], [-1.34, 4.61, 39.04], [-2.47, 10.66, 38.95], [2.27, 6.62, 38.94], [-0.08, 2.67, 38.87], [3.53, 8.57, 38.79], [-1.67, 8.57, 38.79], [-0.08, 14.48, 38.71], [2.27, 10.53, 38.64], [-2.47, 6.48, 38.63], [-1.34, 12.53, 38.54], [-0.08, 8.5, 37.22], [1.26, 3.22, 37.15], [-0.22, 5.0, 37.14], [0.25, 12.15, 36.99], [-3.94, 6.71, 36.9], [1.27, 6.71, 36.91], [-2.92, 8.72, 36.82], [2.76, 8.42, 36.68], [1.28, 10.2, 36.66], [2.62, 4.92, 36.59], [-1.34, 8.34, 35.27], [-0.2, 14.39, 35.18], [0.26, 2.89, 35.17], [-2.59, 6.39, 35.1], [-0.99, 4.85, 35.02], [-1.01, 12.3, 35.02], [2.62, 10.75, 34.94], [0.26, 6.8, 34.87], [-0.21, 10.21, 34.86], [3.87, 8.81, 34.77], [2.64, 4.8, 33.43], [-3.94, 6.96, 33.38], [-2.45, 8.76, 33.37], [2.3, 8.4, 33.21], [1.27, 3.0, 33.15], [1.26, 10.4, 33.1], [0.27, 12.45, 33.02], [-0.23, 4.68, 32.92], [1.25, 6.48, 32.89], [-0.09, 1.2, 32.87], [-1.31, 12.09, 31.45], [2.72, 10.55, 31.33], [-2.99, 6.73, 31.37], [-0.07, 10.13, 31.26], [-1.71, 8.61, 31.26], [3.63, 8.55, 31.24], [-0.15, 7.06, 31.22], [-2.91, 10.59, 31.11], [2.68, 6.5, 31.0], [-1.44, 5.1, 31.08], [0.17, 1.16, 29.98], [1.28, 10.64, 29.45], [-0.36, 12.4, 29.41], [0.02, 4.78, 29.43], [1.11, 6.72, 29.36], [-4.12, 6.72, 29.3], [2.59, 8.61, 28.94], [-2.28, 8.55, 28.99], [1.19, 2.89, 29.24], [-2.76, 4.93, 29.36]], "relaxed_positions_A": [[-1.51, 10.61, 7.56], [-0.17, 14.21, 7.45], [1.86, 3.94, 7.69], [2.34, 6.14, 7.72], [-3.96, 7.64, 8.09], [1.17, 1.78, 7.31], [0.28, 4.49, 9.22], [-2.47, 8.16, 9.33], [-1.01, 9.93, 9.44], [3.92, 6.09, 9.35], [2.71, 4.09, 9.75], [0.21, 0.38, 9.68], [1.25, 4.48, 10.99], [0.75, 2.71, 10.96], [2.4, 6.12, 11.05], [-3.53, 8.17, 11.35], [-0.18, 13.05, 11.39], [-1.83, 9.51, 11.66], [1.82, 4.29, 12.76], [0.17, 0.74, 12.94], [3.57, 5.61, 13.05], [-2.41, 7.63, 13.31], [-1.28, 9.29, 13.41], [-0.73, 11.05, 13.41], [-0.19, 13.42, 14.62], [-2.7, 9.7, 14.67], [0.96, 3.88, 14.88], [-3.97, 7.6, 14.88], [2.5, 5.51, 15.1], [-0.19, 9.24, 15.14], [3.93, 5.92, 16.35], [-0.73, 11.61, 16.35], [-2.41, 7.58, 16.45], [-1.64, 9.6, 16.72], [0.17, 7.02, 16.82], [1.82, 3.47, 17.01], [3.39, 5.72, 18.12], [-0.17, 9.62, 18.31], [1.64, 7.04, 18.41], [-2.8, 9.06, 18.68], [1.28, 3.27, 18.78], [0.73, 5.03, 18.78], [0.19, 7.4, 19.99], [-2.5, 11.13, 20.03], [-0.96, 12.76, 20.25], [-1.24, 9.04, 20.25], [2.7, 6.94, 20.46], [0.19, 3.22, 20.51], [1.28, 7.35, 21.72], [0.73, 5.59, 21.72], [-2.8, 9.01, 21.82], [1.64, 3.58, 22.09], [-0.17, 8.45, 22.19], [3.39, 4.9, 22.37], [1.81, 7.17, 23.49], [0.12, 3.56, 23.69], [-1.59, 8.52, 23.8], [-2.46, 10.48, 24.02], [-1.29, 12.16, 24.11], [4.46, 6.46, 24.1], [-0.23, 8.77, 25.52], [2.5, 5.07, 25.28], [0.97, 6.66, 25.69], [1.17, 3.01, 25.59], [-2.71, 8.53, 25.83], [-0.14, 12.18, 25.85], [-1.46, 8.77, 27.22], [4.48, 7.17, 27.51], [-2.62, 10.54, 27.35], [-1.49, 12.41, 27.45], [-0.21, 2.54, 27.52], [1.94, 6.0, 27.55], [-1.51, 3.15, 7.56], [-0.17, 6.75, 7.45], [1.86, 11.4, 7.69], [-2.87, 6.14, 7.72], [1.25, 7.64, 8.09], [1.17, 9.24, 7.31], [0.28, 11.94, 9.22], [2.74, 8.16, 9.33], [-1.01, 2.48, 9.44], [-1.29, 6.09, 9.35], [-2.5, 4.09, 9.75], [0.21, 7.83, 9.68], [1.25, 11.94, 10.99], [0.75, 10.17, 10.96], [-2.81, 6.12, 11.05], [1.68, 8.17, 11.35], [-0.18, 5.59, 11.39], [3.38, 9.51, 11.66], [1.82, 11.74, 12.76], [0.17, 8.19, 12.94], [-1.64, 5.61, 13.05], [2.8, 7.63, 13.31], [-1.28, 1.84, 13.41], [-0.73, 3.6, 13.41], [-0.19, 5.97, 14.62], [2.5, 9.7, 14.67], [0.96, 11.33, 14.88], [1.24, 7.6, 14.88], [-2.7, 5.51, 15.1], [-0.19, 1.79, 15.14], [-1.28, 5.92, 16.35], [-0.73, 4.16, 16.35], [2.8, 7.58, 16.45], [3.57, 9.6, 16.72], [0.17, 14.47, 16.82], [1.82, 10.92, 17.01], [-1.82, 5.72, 18.12], [-0.17, 2.17, 18.31], [-3.57, 7.04, 18.41], [2.41, 9.06, 18.68], [1.28, 10.72, 18.78], [0.73, 12.48, 18.78], [-5.02, 7.4, 19.99], [-2.5, 3.68, 20.03], [-0.96, 5.31, 20.25], [3.97, 9.04, 20.25], [-2.5, 6.94, 20.46], [0.19, 10.67, 20.51], [-3.93, 7.35, 21.72], [0.73, 13.04, 21.72], [2.41, 9.01, 21.82], [1.64, 11.03, 22.09], [-0.17, 0.99, 22.19], [-1.82, 4.9, 22.37], [-3.36, 7.19, 23.49], [0.11, 10.96, 23.68], [3.58, 8.49, 23.79], [2.76, 10.46, 24.04], [-1.29, 4.73, 24.13], [-0.73, 6.48, 24.16], [-0.24, 1.3, 25.43], [-2.72, 5.08, 25.3], [-4.26, 6.82, 25.54], [1.2, 10.46, 25.59], [2.46, 8.38, 25.89], [-0.19, 4.72, 25.88], [3.65, 8.8, 27.26], [-0.54, 7.14, 27.52], [2.55, 10.56, 27.26], [-1.71, 5.08, 27.44], [-0.16, 9.96, 27.72], [-3.25, 6.53, 27.34], [-1.45, 11.96, 46.33], [2.96, 10.62, 46.35], [-2.99, 6.7, 46.36], [-0.18, 10.19, 46.3], [-1.72, 8.55, 46.13], [3.51, 8.57, 46.1], [-0.22, 7.03, 45.97], [-2.95, 10.52, 46.04], [2.85, 6.5, 46.16], [-1.43, 5.16, 45.94], [-0.11, 1.05, 44.7], [1.25, 10.64, 44.72], [-0.27, 12.44, 44.59], [0.21, 4.68, 44.42], [1.26, 6.65, 44.46], [-3.98, 6.71, 44.4], [2.29, 8.69, 44.32], [-2.49, 8.41, 44.09], [1.25, 2.76, 44.11], [-2.61, 4.94, 44.07], [3.85, 8.31, 42.69], [-0.19, 6.92, 42.63], [0.29, 10.34, 42.65], [2.62, 6.38, 42.56], [-1.0, 12.28, 42.46], [-1.02, 4.85, 42.47], [-2.59, 10.75, 42.38], [0.25, 14.25, 42.32], [-0.23, 2.74, 42.3], [-1.32, 8.79, 42.23], [-2.6, 4.76, 40.91], [1.27, 6.93, 40.83], [2.76, 8.72, 40.82], [-2.93, 8.41, 40.67], [1.26, 10.42, 40.59], [1.26, 2.97, 40.59], [0.24, 4.98, 40.5], [-0.23, 12.13, 40.36], [-3.95, 6.46, 40.34], [-0.08, 8.63, 40.27], [-1.34, 4.6, 38.95], [-2.47, 10.65, 38.86], [2.27, 6.61, 38.85], [-0.08, 2.65, 38.78], [3.53, 8.56, 38.7], [-1.67, 8.56, 38.7], [-0.08, 14.46, 38.62], [2.27, 10.51, 38.55], [-2.47, 6.47, 38.54], [-1.34, 12.52, 38.46], [-0.09, 8.49, 37.14], [1.26, 3.2, 37.06], [-0.23, 4.99, 37.05], [0.24, 12.13, 36.9], [-3.94, 6.69, 36.82], [1.26, 6.7, 36.82], [-2.92, 8.71, 36.73], [2.76, 8.4, 36.59], [1.27, 10.19, 36.57], [2.61, 4.9, 36.5], [-1.34, 8.32, 35.18], [-0.21, 14.38, 35.09], [0.26, 2.88, 35.08], [-2.6, 6.38, 35.01], [-1.0, 4.83, 34.93], [-1.01, 12.29, 34.93], [2.61, 10.74, 34.85], [0.26, 6.78, 34.78], [-0.21, 10.19, 34.77], [3.87, 8.8, 34.69], [2.63, 4.78, 33.34], [-3.94, 6.95, 33.3], [-2.45, 8.74, 33.29], [2.3, 8.39, 33.12], [1.26, 2.99, 33.07], [1.26, 10.39, 33.01], [0.27, 12.43, 32.94], [-0.23, 4.66, 32.85], [1.26, 6.47, 32.8], [-0.1, 1.18, 32.79], [-1.31, 12.08, 31.37], [2.72, 10.54, 31.25], [-3.0, 6.72, 31.29], [-0.07, 10.12, 31.18], [-1.73, 8.6, 31.18], [3.62, 8.54, 31.15], [-0.16, 7.05, 31.17], [-2.9, 10.59, 31.05], [2.68, 6.49, 30.92], [-1.45, 5.1, 31.01], [0.21, 1.2, 29.94], [1.29, 10.63, 29.38], [-0.35, 12.38, 29.33], [0.02, 4.79, 29.38], [1.1, 6.74, 29.3], [-4.13, 6.71, 29.24], [2.61, 8.6, 28.87], [-2.25, 8.53, 28.92], [1.21, 2.92, 29.16], [-2.76, 4.93, 29.28]], "largest_force_eV_per_A": 0.008}, "run_times": ["structure search with the learned potential PET-MAD and D3 (244 atoms): 1,712 s on 16 vCPUs (AMD EPYC).", "r²SCAN+rVV10 potentials and edges of a bulk crystal in our DFT code (36 atoms): 31 s on 16 vCPUs (AMD EPYC).", "HSE06 band edges of a bulk crystal in our DFT code, 2 runs (36 to 40 atoms): 98 to 116 s each on 60 vCPUs (AMD EPYC).", "r²SCAN+rVV10 potentials and edges of a bulk crystal in our DFT code (40 atoms): 9 s on 16 vCPUs (AMD EPYC).", "r²SCAN+rVV10 relaxation of a slab in our DFT code, 10 runs (144 to 244 atoms): 1,016 to 6,018 s each on 16 vCPUs (Intel Xeon).", "r²SCAN+rVV10 single point of a slab in our DFT code, 3 runs (244 atoms): 1,012 to 2,655 s each on 60 vCPUs (AMD EPYC, Intel Xeon).", "r²SCAN+rVV10 single point of a slab in our DFT code, 2 runs (144 atoms): 1,035 to 1,233 s each on 16 vCPUs (Intel Xeon).", "r²SCAN+rVV10 relaxation of a slab in our DFT code, 2 runs (100 atoms): 95 to 149 s each on 16 vCPUs (Intel Xeon).", "r²SCAN+rVV10 single point of a slab in our DFT code, 2 runs (100 atoms): 86 to 235 s each on 16 vCPUs (AMD EPYC, Intel Xeon)."]}